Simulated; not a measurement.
{"formula": "Zr2MnIr3", "space_group": "R-3m", "property": "orbital make-up of the electronic states", "method": {"name": "r²SCAN, with Löwdin's projections of the states", "program": "our DFT code", "known_error": "In our tests on 61 crystals, our DFT code and VASP agreed within 0.05 eV on a centre and 1 point on a share nine times in ten, but another choice of orbitals often changes a share by 10 to 60% of itself, and typically moves a centre by 0.1 eV, or by 0.3 for an early metal's d and 0.7 for a metal's p."}, "notes": ["Our DFT code projects the states on free atoms' orbitals, made orthogonal by Löwdin's method, and our own script averages over energy, so counts and shares are approximate.", "A shell's centre is the mean energy of the middle 80% of its filled states, over all its element's atoms, and its marks are the means around their 10% and 90% points. Its count includes its share of the bonds, so a formally empty shell has one too.", "Energies are from the Fermi level, and states are counted down to −12 eV, or −17 for Zr 4d. A shell may have gaps between its marks, so its centre is a mean and needn't be a level. Weight in a distant band can pull a mark far out, and the centre too.", "Densities of states are of both spins, and are converged to about 5%, except beside narrow peaks and in dips. Those at the Fermi level are averaged over about 0.1 eV, so beside a steep edge they take in its tail.", "The rest of the states lies in shells that aren't named, such as most elements' outer s, or in no orbital, as between the atoms. Most metals' empty p shells aren't projected on, so their neighbours' counts and shares take in part of that weight.", "These states are calculated without spin–orbit coupling, which would split Ir 5d.", "The remaining notes are on the crystal's structure and ground state.", "r²SCAN can give a metal moments that are too large, or that the real one lacks, and can choose the wrong order."], "values": {"filled_shells": {"Zr 4d": {"electrons_per_atom": 3.0, "centre_eV": -2.73, "lower_mark_eV": -5.5, "upper_mark_eV": -0.5}, "Mn 3d": {"electrons_per_atom": 5.6, "centre_eV": -2.82, "lower_mark_eV": -5.0, "upper_mark_eV": -0.9}, "Ir 5d": {"electrons_per_atom": 7.9, "centre_eV": -3.46, "lower_mark_eV": -5.6, "upper_mark_eV": -1.0}}, "states_at_the_fermi_level_per_eV_per_atom": 0.82, "mean_states_per_eV_per_atom_in_ranges_from_the_fermi_level": {"−1.5 to 0 eV": 0.87, "−0.3 to 0 eV": 0.64, "0 to 0.3 eV": 0.83, "0 to 1.5 eV": 0.8}, "shares_at_the_fermi_level_percent": {"Zr 4d": 36, "Ir 5d": 33, "Mn 3d": 12, "the rest": 18}, "states_at_the_fermi_level_per_eV_per_atom_of_its_element": {"Zr 4d": 0.88, "Mn 3d": 0.61, "Ir 5d": 0.55}}, "structure": {"cell": {"a": 5.335, "c": 12.042}, "sites": [["Zr", "6c", 0, 0, 0.3726], ["Mn", "3a", 0, 0, 0], ["Ir", "9d", 0.5, 0, 0.5]], "relaxed_in": "r²SCAN", "starting_structure": "a guess, made by putting other elements into another crystal's structure, and relaxing or resizing it with learned potentials"}, "ground_state": {"method": "r²SCAN", "program": "our DFT code", "energy_above_hull_meV_per_atom": 46, "magnetic_order": "antiferromagnetic"}, "notes_on_the_results": {"notes": ["Within 1.5 eV of the Fermi level the density of states, per eV and atom and averaged over about 0.1 eV, is highest (1.16) at the lower end of that range. Within 1.5 eV of the Fermi level it is lowest (0.55) at −0.25 eV."]}, "run_times": {"this_property": ["Our DFT code, r²SCAN single point with density of states (12 atoms, 8×8×8 k-mesh, 15×15×15 k-mesh for the density of states, spin-polarised): 1.9 min on 16 vCPUs (AMD EPYC)."]}}